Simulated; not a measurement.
{"title": "A radical breaks one of a surface atom's bonds (the etchant: H; the surface: amorphous Si₃N₄ with 4.3 F and 4.3 NH per nm²; the site: 2; the bond: to *N (a back bond); the atom's end groups: F₂; the atom's bonds to the solid: 2; the atom that the radical attacks: its neighbour; the earlier steps: 1 × HF)", "sort": "a radical breaks one of a surface atom's bonds", "series": [{"series": "A radical breaks one of a surface atom's bonds (the surface: amorphous Si₃N₄ with 4.3 F and 4.3 NH per nm²; the site: 2; the bond: to *N (a back bond); the atom's end groups: F₂; the atom's bonds to the solid: 2; the atom that the radical attacks: its neighbour; the earlier steps: 1 × HF)", "what_changes": "the etchant", "here": "H"}, {"series": "A radical breaks one of a surface atom's bonds (the etchant: H; the surface: amorphous Si₃N₄ with 4.3 F and 4.3 NH per nm²; the site: 2; the bond: to *N (a back bond); the atom's end groups: F₂; the atom's bonds to the solid: 2; the earlier steps: 1 × HF)", "what_changes": "the atom that the radical attacks", "here": "its neighbour"}, {"series": "A radical breaks one of a surface atom's bonds (the etchant: H; the atom's end groups: F₂; the atom's bonds to the solid: 2; the atom that the radical attacks: its neighbour; the earlier steps: 1 × HF; the kind of bond: one to the solid)", "what_changes": "the surface and its site", "here": "amorphous Si₃N₄ with 4.3 F and 4.3 NH per nm²; site 2; (*N)₂SiF₂; bond to *N (a back bond)"}, {"series": "A radical breaks one of a surface atom's bonds (the etchant: H; the surface: amorphous Si₃N₄ with 4.3 F and 4.3 NH per nm²; the site: 2; the atom's end groups at first: F; the atom that the radical attacks: its neighbour; the kind of bond: one to the solid; the earlier steps' gas: HF)", "what_changes": "the number of earlier steps on that atom", "here": "1, (*N)₂SiF₂, bond to *N (a back bond)"}], "method": "The structures were to be converged with r²SCAN+rVV10 on a slab, in VASP 6.6.1, after any search for them with a learned potential.", "no_result": "The potential found no product of an earlier step that holds together. ", "run_times": ["search for the lowest product with the learned potential PET-MAD and D3(BJ), 2 runs (97 atoms): 354 to 442 s each on 16 vCPUs (AMD EPYC, Intel Xeon)."]}